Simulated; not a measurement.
{"material": "P6₃/mmc La(0001) on P4₂/mnm ZnF₂(100)", "family": "metals on semiconductors and insulators", "design": {"substrate": "ZnF2", "film": "La", "fit": 1}, "method": "One abrupt interface between two stoichiometric slabs in vacuum, at 0 K, with the film strained to the substrate. Indices are on the axes of each space group's standard setting. Each crystal was relaxed beforehand in r²SCAN+rVV10 in VASP. The learned potential PET-MAD ranked its faces and endings, and with D3 chose the arrangement, and but for magnetic metals and some other magnets set the film's thinning and inner displacements and each slab's far face, which DFT holds as they are. r²SCAN+rVV10 in our DFT code (PAW, 480 eV, dipole correction) relaxed up to 6 Å on each side of the interface, and the same atoms of each slab alone, for up to three pairs of endings. The values are those of the pair with the highest work of separation less the cost of its two cuts, which is the potential's less what the bare slabs gain in DFT. Band edges are those of the unstrained bulk crystals in HSE06, plus any spin–orbit shift from r²SCAN in VASP, lined up by the atoms' potentials in each slab's middle, and followed to the interface along any field there.", "check_against_measurements": {"summary": "The barriers were compared with published measurements on 249 pairs, whatever face was measured and with a pair's two barriers related by its measured gap, and were 0.45 eV off for electrons and 0.53 for holes (root mean square), with the largest misses on wide gaps. Their differences between two substrates under one metal beat predicting none, though for electrons only narrowly without the gaps of over 5 eV, but those between two metals on one substrate didn't: they were 0.44 eV off against 0.38, though 70% of those measured at 0.2 eV or more had the right sign. The works were compared with those of 62 pairs, mostly from liquid drops on ceramics or glass and then raised by 28% (the median by which the solid metals' calculated surface energies exceed their liquids' measured surface tensions), and were 0.76 J/m² too high on average, most of all on nitrides, SiC and diamond, and their differences were worse than predicting none (1.04 against 0.54 J/m²). The dipole is unchecked. Where two metals' barriers were calculated to differ by 0.65 eV or more, the measured difference was typically a third of that, so a ranking of metals is the calculation's, and may not hold in real contacts. The 25 electron barriers that were calculated at 0.6 eV or less, with 1.5 eV or more for holes, were 0.5 eV too low on average. About a fifth of the library was added after this comparison: most of its magnets, ordered alloys and semimetals, every crystal of over 24 atoms, and those with Pr, Nd or a noble gas. Eleven electron barriers with those metals, seven of them Cr's, were then 0.77 eV off, or 0.43 without Cr on BN, which was 2.2 eV too low. Three more were stopped unfinished.", "properties": {"electron barrier": {"bar": "missed, with an error in a change of substrate of 0.63 eV, against a bar of 0.40 and 1.31 for predicting no change", "least_change_taken_as_resolved": "0.65 eV"}, "hole barrier": {"bar": "missed, with an error in a change of substrate of 0.80 eV, against a bar of 0.40 and 1.71 for predicting no change", "least_change_taken_as_resolved": "0.8 eV"}}, "failed": {"a barrier's change between two metals on one substrate": "an error of 0.44 eV, against a bar of 0.40 and 0.38 for predicting no change", "work of separation": "an error in a change of 1.04 J/m², against a bar of 0.45 and 0.54 for predicting no change"}}, "known_limit": "Against measurements of liquid metals on crystals with a gap, this method's works of separation did worse than predicting no change. They are those of ideal, clean faces, and can be many times the measured ones, above all on diamond, SiC and nitrides.", "warnings": ["Nothing tests how far the two crystals would react in time, or whether this interface could be grown. Other faces, endings or oxygen contents can give very different values."], "caution": "Some of these results are doubtful; see the notes after them.", "substrate": {"formula": "ZnF2", "space_group": "P4_2/mnm", "lattice_lengths_A": [4.683, 4.683, 3.132], "face": "(100)", "cells_in_the_ending": 1, "outer_planes_before_relaxing": "F, Zn at 0.9 Å, F at 1.8 Å, F at 2.3 Å", "on_the_relaxed_bare_face": "each element's outermost atom lies at a depth of 0.0 Å for F and 1.0 Å for Zn", "hse06_gap_eV": 6.15, "r2scan_rvv10_gap_without_spin_orbit_coupling_eV": 4.2, "spin_orbit_coupling_included": true, "bare_ionisation_energy_eV": 10.44, "bare_electron_affinity_eV": 4.29}, "film": {"formula": "La", "space_group": "P6_3/mmc", "lattice_lengths_A": [3.75, 3.75, 11.956], "face": "(0001)", "cells_in_the_ending": 1, "outer_planes_before_relaxing": "La, La at 3.0 Å", "note": "The lattice lengths are the unstrained crystal's, and the bare levels the strained film's.", "bare_work_function_eV": 3.4}, "fit": "5 cells of La(0001) on 4 of ZnF₂(100), with [1-100] along [001], in 58.7 Å² and 116 atoms; the film is strained by −0.1% and −3.6% in the plane and +2.4% along its normal", "values": {"electron_barrier_eV": 0.08, "hole_barrier_eV": 6.07, "work_of_separation_J_per_m2": 2.69, "shortest_distance_across_A": 2.34, "interface_dipole_eV": -0.97}, "standard_errors": {"electron_barrier_eV": 0.2, "hole_barrier_eV": 0.2, "interface_dipole_eV": 0.2}, "definitions": {"electron_barrier_eV": "The substrate's conduction edge less the Fermi level.", "hole_barrier_eV": "The Fermi level less the substrate's valence edge.", "work_of_separation_J_per_m2": "The energy to part the interface into two relaxed slabs, with the film still strained.", "shortest_distance_across_A": "The shortest distance between an atom of the substrate and one of the film.", "interface_dipole_eV": "How far joining raises the film's levels against the substrate's, from where a common vacuum level puts them.", "standard_errors": "Rough allowances for tied endings, a field in a slab, charge in r²SCAN's bands or a semimetal's gap on the k-mesh. They aren't statistical, and leave out the method's own error."}, "search": ["the learned potential PET-MAD, with D3's dispersion, relaxed 32 placings, and has a work of separation of 2.74 J/m² for this one", "ZnF₂ ends, before relaxing and in one cell of its face, in F, Zn at 0.9 Å, F at 1.8 Å, F at 2.3 Å", "La ends, before relaxing and in one cell of its face, in La, La at 3.0 Å"], "other_endings": [], "bonding": "shortest distance across 2.34 Å (La–F, the film's atom first); contacts within 1.17 times their covalent radii and 0.7 Å of both atoms' shortest: La–F 29.0 per nm² at 2.34–2.97 Å, La–Zn 5.1 per nm² at 3.08–3.14 Å", "structure": {"cell_A": [[-6.264, 0.0, 0.0], [-3.132, -9.366, 0.0], [0.0, 0.0, 43.2]], "symbols": "F Zn F F Zn F F Zn F F Zn F F Zn F F Zn F F Zn F F Zn F F Zn F F Zn F F Zn F F Zn F F Zn F F Zn F F Zn F F Zn F F Zn F F Zn F F Zn F F Zn F F Zn F F Zn F F Zn F F Zn F F Zn F F Zn F F Zn F F Zn F F Zn F F Zn F F Zn F F Zn F La La La La La La La La La La La La La La La La La La La La", "substrate_atoms": 96, "positions_from_the_learned_potential_A": [[-6.27, -2.96, 7.07], [-4.7, -2.38, 8.05], [-6.27, -1.31, 8.92], [-4.7, -3.71, 9.54], [-6.26, -4.68, 10.42], [-4.7, -0.94, 11.32], [-6.26, -3.27, 11.86], [-4.7, -2.34, 12.77], [-6.26, -1.42, 13.69], [-4.7, -3.76, 14.18], [-6.26, -4.68, 15.11], [-4.7, -0.92, 16.03], [-6.26, -3.26, 16.52], [-4.7, -2.34, 17.45], [-6.26, -1.42, 18.37], [-4.7, -3.76, 18.87], [-6.26, -4.68, 19.79], [-4.71, -0.83, 20.85], [-6.26, -3.24, 21.3], [-4.76, -2.15, 22.31], [-6.33, -1.65, 23.42], [-4.54, -3.92, 23.54], [-6.14, -4.85, 24.71], [-4.12, -2.62, 26.02], [-3.14, -2.96, 7.07], [-1.57, -2.38, 8.05], [-3.13, -1.31, 8.92], [-1.56, -3.71, 9.54], [-3.13, -4.68, 10.42], [-1.56, -0.94, 11.32], [-3.13, -3.27, 11.86], [-1.57, -2.34, 12.77], [-3.13, -1.42, 13.69], [-1.57, -3.76, 14.18], [-3.13, -4.68, 15.11], [-1.57, -0.92, 16.03], [-3.13, -3.26, 16.52], [-1.57, -2.34, 17.45], [-3.13, -1.42, 18.37], [-1.57, -3.76, 18.87], [-3.13, -4.68, 19.79], [-1.55, -0.82, 20.85], [-3.13, -3.18, 21.2], [-1.55, -2.21, 22.25], [-3.14, -1.63, 23.26], [-1.73, -3.99, 23.56], [-3.15, -4.76, 22.41], [-1.71, -2.76, 26.06], [-6.27, -7.64, 7.07], [-4.7, -7.06, 8.05], [-6.27, -6.0, 8.92], [-4.7, -8.39, 9.54], [-6.26, -9.36, 10.42], [-4.7, -5.62, 11.32], [-6.26, -7.96, 11.86], [-4.7, -7.02, 12.77], [-6.26, -6.1, 13.69], [-4.7, -8.44, 14.18], [-3.13, 0.0, 15.11], [-4.7, -5.61, 16.03], [-6.26, -7.95, 16.52], [-4.7, -7.02, 17.45], [-6.26, -6.1, 18.37], [-4.7, -8.44, 18.87], [-3.13, 0.0, 19.79], [-4.57, -5.52, 21.05], [-6.24, -7.86, 21.13], [-4.73, -7.34, 22.3], [-6.25, -6.29, 23.2], [-4.81, -8.71, 23.66], [-6.58, -9.02, 25.01], [-4.14, -6.83, 26.1], [-3.14, -7.64, 7.07], [-7.83, -7.06, 8.05], [-3.13, -6.0, 8.92], [-7.83, -8.39, 9.54], [-3.13, -9.36, 10.42], [-7.83, -5.62, 11.32], [-3.13, -7.96, 11.86], [-7.83, -7.02, 12.77], [-3.13, -6.1, 13.69], [-7.83, -8.44, 14.18], [0.0, 0.0, 15.11], [-7.83, -5.61, 16.03], [-3.13, -7.95, 16.52], [-7.83, -7.02, 17.45], [-3.13, -6.1, 18.37], [-7.83, -8.44, 18.87], [0.0, 0.0, 19.79], [-7.96, -5.52, 21.05], [-3.15, -7.9, 21.25], [-7.78, -7.29, 22.24], [-3.14, -6.38, 23.47], [-7.84, -8.72, 23.52], [-0.46, -0.39, 25.04], [-7.99, -6.72, 26.08], [-6.08, -0.51, 36.13], [-4.03, -0.52, 33.3], [-5.91, -1.03, 30.1], [-2.84, -8.38, 27.63], [-2.95, -2.38, 36.13], [-0.9, -2.39, 33.3], [-2.8, -3.08, 30.07], [-2.82, -1.1, 27.6], [-2.95, -6.13, 36.13], [-7.17, -6.14, 33.3], [-2.88, -6.52, 30.15], [-3.0, -4.73, 25.73], [-6.08, -4.26, 36.13], [-4.03, -4.26, 33.3], [-5.96, -4.72, 30.81], [-6.01, -2.94, 27.35], [-6.08, -8.0, 36.13], [-4.03, -8.01, 33.3], [-5.97, -8.54, 30.15], [-6.04, -6.51, 27.44]], "relaxed_positions_A": [[-6.27, -2.96, 7.07], [-4.7, -2.38, 8.05], [-6.27, -1.31, 8.92], [-4.7, -3.71, 9.54], [-6.26, -4.68, 10.42], [-4.7, -0.94, 11.32], [-6.26, -3.27, 11.86], [-4.7, -2.34, 12.77], [-6.26, -1.42, 13.69], [-4.7, -3.76, 14.18], [-6.26, -4.68, 15.11], [-4.7, -0.92, 16.03], [-6.26, -3.26, 16.52], [-4.7, -2.34, 17.45], [-6.26, -1.42, 18.37], [-4.7, -3.76, 18.87], [-6.26, -4.68, 19.79], [-4.71, -0.84, 20.79], [-6.23, -3.23, 21.32], [-4.76, -2.01, 22.39], [-6.4, -1.49, 23.31], [-4.65, -3.84, 23.69], [-6.25, -4.93, 24.81], [-3.93, -2.44, 26.03], [-3.14, -2.96, 7.07], [-1.57, -2.38, 8.05], [-3.13, -1.31, 8.92], [-1.56, -3.71, 9.54], [-3.13, -4.68, 10.42], [-1.56, -0.94, 11.32], [-3.13, -3.27, 11.86], [-1.57, -2.34, 12.77], [-3.13, -1.42, 13.69], [-1.57, -3.76, 14.18], [-3.13, -4.68, 15.11], [-1.57, -0.92, 16.03], [-3.13, -3.26, 16.52], [-1.57, -2.34, 17.45], [-3.13, -1.42, 18.37], [-1.57, -3.76, 18.87], [-3.13, -4.68, 19.79], [-1.56, -0.88, 20.77], [-3.2, -3.18, 21.19], [-1.56, -2.31, 22.19], [-3.08, -1.56, 23.18], [-1.89, -3.97, 23.55], [-3.42, -4.71, 22.45], [-2.07, -3.18, 27.65], [-6.27, -7.64, 7.07], [-4.7, -7.06, 8.05], [-6.27, -6.0, 8.92], [-4.7, -8.39, 9.54], [-6.26, -9.36, 10.42], [-4.7, -5.62, 11.32], [-6.26, -7.96, 11.86], [-4.7, -7.02, 12.77], [-6.26, -6.1, 13.69], [-4.7, -8.44, 14.18], [-3.13, 0.0, 15.11], [-4.7, -5.61, 16.03], [-6.26, -7.95, 16.52], [-4.7, -7.02, 17.45], [-6.26, -6.1, 18.37], [-4.7, -8.44, 18.87], [-3.13, 0.0, 19.79], [-4.61, -5.53, 20.98], [-6.23, -7.9, 21.14], [-4.73, -7.42, 22.37], [-6.2, -6.21, 23.14], [-4.92, -8.6, 23.86], [-6.77, -8.26, 25.11], [-3.93, -6.69, 26.1], [-3.14, -7.64, 7.07], [-7.83, -7.06, 8.05], [-3.13, -6.0, 8.92], [-7.83, -8.39, 9.54], [-3.13, -9.36, 10.42], [-7.83, -5.62, 11.32], [-3.13, -7.96, 11.86], [-7.83, -7.02, 12.77], [-3.13, -6.1, 13.69], [-7.83, -8.44, 14.18], [0.0, 0.0, 15.11], [-7.83, -5.61, 16.03], [-3.13, -7.95, 16.52], [-7.83, -7.02, 17.45], [-3.13, -6.1, 18.37], [-7.83, -8.44, 18.87], [0.0, 0.0, 19.79], [-7.94, -5.51, 20.98], [-3.18, -7.92, 21.25], [-7.79, -7.18, 22.2], [-3.18, -6.35, 23.42], [-7.81, -8.61, 23.48], [-0.76, -0.58, 25.05], [-8.31, -5.98, 27.71], [-6.19, 1.18, 36.4], [-4.15, 1.18, 33.58], [-5.4, -1.02, 30.43], [-2.92, -8.39, 27.53], [-3.06, -0.69, 36.4], [-1.01, -0.69, 33.58], [-2.27, -2.88, 30.24], [-2.92, -0.76, 27.53], [-3.06, -4.43, 36.4], [-7.28, -4.44, 33.58], [-2.24, -6.19, 30.26], [-2.97, -4.58, 25.79], [-6.19, -2.56, 36.4], [-4.15, -2.57, 33.58], [-5.42, -4.68, 30.84], [-5.95, -2.84, 27.34], [-6.19, -6.31, 36.4], [-4.15, -6.31, 33.58], [-5.43, -8.26, 30.52], [-5.91, -6.31, 27.54]], "largest_force_eV_per_A": 0.061}, "notes_on_the_results": {"warnings": ["The Fermi level has reached r²SCAN's own conduction band, whose carriers hold it back, so the barriers are less sure. The edges are read just behind the relaxed atoms.", "The joined cell has rearranged, moving an atom of F in ZnF₂ by 3.2 Å and an atom of La in La by 2.8 Å, and another search could end elsewhere.", "The crystals have begun to react or mix, and the values include that. These atoms have lost at least half of their shortest bonds to their own crystal, and are bonded to the other: 4 F of ZnF₂ (from Zn to La) and 2 Zn of ZnF₂ (from F to La).", "Alone, the slab of La has rearranged, moving an atom of La by 2.0 Å, much as in the joined cell. Its bare levels are that slab's, and the work is measured against it.", "In the joined cell, through much of the slab of La, some distances between neighbours have changed by about 0.4 Å beyond any strain, so it may no longer have the structure that is named."]}, "run_times": ["structure search with the learned potential PET-MAD and D3 (116 atoms): 463 s on 16 vCPUs (AMD EPYC).", "r²SCAN+rVV10 potentials and edges of a bulk crystal in our DFT code (6 atoms): 5 s on 16 vCPUs (AMD EPYC).", "HSE06 band edges of a bulk crystal in our DFT code (6 atoms): 7 s on 16 vCPUs (AMD EPYC).", "r²SCAN+rVV10 relaxation of a slab in our DFT code, 3 runs (96 to 116 atoms): 97 to 1,686 s each on 16 vCPUs (Intel Xeon).", "r²SCAN+rVV10 single point of a slab in our DFT code, 2 runs (96 to 116 atoms): 176 to 730 s each on 16 vCPUs (Intel Xeon).", "r²SCAN+rVV10 relaxation of a slab in our DFT code, 3 runs (20 atoms): 248 to 710 s each on 16 vCPUs (Intel Xeon).", "r²SCAN+rVV10 single point of a slab in our DFT code (20 atoms): 126 s on 16 vCPUs (Intel Xeon)."]}